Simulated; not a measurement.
{"reaction": "WCl5 + Si(OCH3)(OSiH3)3 → W(CH3O)Cl4 + SiCl(OSiH3)3", "site": "Si(OCH3)(OSiH3)3 stands for a methoxy group. The surface is silica.", "what": "Exchange. It breaks W–Cl and Si–O, and makes W–O and Si–Cl.", "about": "In area-selective deposition, unwanted growth often starts at a few sites or flaws of the surface that should stay bare. This is one first reaction at such a site, of a precursor, a fragment of one, an inhibitor, a co-reactant or a by-product. The second reactant is a small molecule that stands for one site of a surface, and its other groups only cap the bonds that would go on into the solid. It's free in the gas, so it lacks the solid's stiffness, crowding and neighbouring sites, and a cap that bends round and binds can set a value or a trend. Each molecule is taken as a monomer, though some dimerise, as many of Al's do. The entropies and rates are those of two free molecules, so they don't give a chance of sticking to a surface. The reaction was listed by rule, so the same pair may react faster in another way, and its molecules may never have been made. A complex may be held by a cap, and needn't be the lowest. Formulas show which atoms were joined at the start, and no multiple bonds.", "method": {"program": "PySCF 2.15.1, in Gaussian basis sets with density fitting. Elements beyond Kr have scalar-relativistic core potentials, and lighter ones no relativity.", "search": "The learned potential OrbMol-v2 searched each molecule's shapes, conformers and spins. It sought the path from random guesses with the bonds half made, and by drawing the free molecules together, and followed each saddle down on both sides. Isomers of one complex are taken to interconvert freely.", "structures": "The lowest few forms of each molecule and the lowest path's saddles were relaxed in ωB97X-D3(BJ), in def2-TZVP with def2-SVP on C and H. So were that path's intermediates, and the reactants' complex and the deepest one where the potential binds them by over 34 kJ/mol, in one whole spin. That functional also gave the harmonic vibrations (by finite differences), the dipoles, the Mayer bond orders and the Hirshfeld charges, whose free atoms are spherical, spin-restricted Hartree–Fock ones.", "energies": "Single points on those structures in def2-TZVPD, with no counterpoise correction. ωB97M-V is the main method, and each molecule has the spin that is lowest in it. Open shells are unrestricted, and so is a singlet saddle, pair's complex or molecule with a partly filled d shell, where ωB97X-D3(BJ) finds that lower. Those states were tested for stability only in that functional, from which the others start. The d⁰ molecules of Cr, Ru and Os were tested too, unless a doubt says otherwise, but are taken as open shells only where all four functionals prefer that by 8 kJ/mol or more, since exact exchange favours it. Other singlet molecules are restricted and untested. r²SCAN has no exact exchange, and usually puts barriers too low. Spin–orbit coupling is left out, but for the levels of free O, OH and halogen atoms, which are from separate first-order PBE0 runs in our DFT code.", "CCSD(T)": "On restricted Hartree–Fock orbitals with a frozen core, in def2-TZVPP, plus MP2's change on going to def2-QZVPP. It isn't extrapolated to a complete basis. Transition metals' outer s and p shells, and the d shells of Ga to Br and In to I, are correlated in these valence bases with no counterpoise correction, which overbinds their saddles and complexes (by up to 26 kJ/mol, or 39%, in a few tests in MP2).", "thermal_terms": "Ideal gases at 1 bar, of rigid rotors with unscaled harmonic vibrations, each in one conformer. The entropy of modes under about 100 cm⁻¹ is damped by Grimme's formula. All the methods share these terms.", "rates": "Transition-state theory from the free reactants over each saddle, with Eckart's tunnelling. That is in series with their meeting, as hard spheres 5 Å across, and with the products' parting, by detailed balance with such a meeting (or for a single product, with its falling apart at kT/h). They're forward rates, in the limit of high pressure, with any complex in a steady state. An error of 10 kJ/mol changes one eightfold at 300 °C. The shared entropies' error can be tenfold too, and isn't in the spread."}, "known_errors": ["Against measurements on small molecules, ωB97M-V missed three of our five marks. Its reaction enthalpies are off by 7 kJ/mol on average (8%) in 27 cases with no transition metal, which passed, and by 20 (24%) in 14 with one, which missed. Its 16 rates of abstraction are off threefold on average, which passed. Its 12 other rates are off twentyfold, and their changes between like cases by 106%, which missed. The worst are its only two of transition metals: Ti(NMe2)4 with NH3 is ten million times too slow, for no known reason, and Fe(CO)4 with H2, which changes spin, 20,000 times too fast. Its 20 activation energies are off by 7 kJ/mol (42%), which missed. In that order CCSD(T), which lacks that Ti case, is off by 6%, 16%, elevenfold, eightfold and 21%. Four more cases have no calculated rate. Nearly all the rates are of silanes and germanes, and none is of Mo, W, Ru, Rh or Ir, nor of an exchange between centres, a silylation, an addition to an oxo or a transfer of O.", "In 47 random cases with a rate, most of them small, a separate search from other random starts gave one over ten times higher in 1 (2%), by 300,000 times, and over ten times lower in 2.", "DFT refines only the potential's lowest saddle for a stage, unless that fails. ", "No site's model was checked against a measurement on a surface. So a small difference between two sites may be chance."], "molecules": {"WCl5": {"spin": "doublet", "reacting_bonds": ["W–Cl 2.30 Å, order 1.10"], "charges_e": ["W +0.51"], "dipole_D": 0.77, "symmetry_number": 6}, "Si(OCH3)(OSiH3)3": {"spin": "singlet", "reacting_bonds": ["Si–O 1.62 Å, order 1.24"], "charges_e": ["Si +0.60"], "dipole_D": 1.13, "symmetry_number": 1}, "W(CH3O)Cl4": {"spin": "doublet", "reacting_bonds": ["W–O 1.79 Å, order 1.30"], "charges_e": ["W +0.58"], "dipole_D": 4.36, "symmetry_number": 1}, "SiCl(OSiH3)3": {"spin": "singlet", "reacting_bonds": ["Si–Cl 2.06 Å, order 1.12"], "charges_e": ["Si +0.57"], "dipole_D": 0.12, "symmetry_number": 3}}, "reaction_enthalpy_at_298_K_kJ_mol": {"ωB97M-V": -29.9, "PW6B95-D3(BJ)": -23.1, "PBE0-D3(BJ)": -25.3, "r²SCAN-D4": -23.9, "CCSD(T)": -28.4, "range": "6.8 kJ/mol, 26% of their mean size", "signs": "agree"}, "of_which_zero_point_kJ_mol": -0.8, "reaction_entropy_at_298_K_J_mol_K": 9.5, "ωB97M-V_reaction_free_energy_at_1_bar_kJ_mol": {"100 °C": -33.5, "200 °C": -34.5, "300 °C": -35.5, "400 °C": -36.5}, "paths": [{"whole_spin": "doublet", "tries": 224, "path": "The lowest found. A lower one may exist.", "stages": [{"saddle_between": "the reactants' complex and the products' complex, by descents in DFT", "imaginary_mode_cm-1": "64i", "enthalpy_over_the_free_reactants_at_298_K_kJ_mol": {"ωB97M-V": 11.6, "PW6B95-D3(BJ)": 9.5, "PBE0-D3(BJ)": 17.8, "r²SCAN-D4": 22.2, "range": "12.7 kJ/mol, 83% of their mean size", "signs": "agree"}, "of_which_zero_point_kJ_mol": 7.3, "entropy_at_298_K_J_mol_K": -244.2, "parting": ["W–Cl 2.45 Å, order 0.60", "Si–O 1.87 Å, order 0.62"], "forming": ["W–O 2.02 Å, order 0.62", "Si–Cl 2.35 Å, order 0.60"], "charge_on_the_first_reactants_atoms_e": 0.02, "spin_on_them": 0.99, "structure_Å": "W 0.00 0.00 0.00; Cl 1.45 1.09 1.42; Cl -1.30 -0.77 1.63; Cl -1.24 -1.03 -1.66; Cl -0.92 1.99 -0.56; Cl 1.33 -2.05 0.18; C 1.82 1.24 -2.11; H 1.92 2.08 -1.41; H 2.76 1.07 -2.64; H 1.02 1.43 -2.84; O 1.50 0.06 -1.35; Si 2.24 -1.56 -1.93; O 2.30 -3.20 -2.13; Si 3.38 -4.33 -1.62; H 3.78 -4.06 -0.21; H 4.59 -4.30 -2.48; H 2.73 -5.66 -1.71; O 3.77 -1.13 -1.59; Si 4.64 -0.40 -0.40; H 6.07 -0.59 -0.73; H 4.32 -1.00 0.91; H 4.32 1.05 -0.37; O 1.71 -1.18 -3.42; Si 1.33 -2.19 -4.68; H 0.21 -3.10 -4.31; H 2.51 -2.99 -5.10; H 0.91 -1.32 -5.80"}], "lowest_complexes_found": [{"what": "the reactants' complex", "enthalpy_over_the_free_reactants_at_298_K_kJ_mol": {"ωB97M-V": -80.2, "PW6B95-D3(BJ)": -84.9, "PBE0-D3(BJ)": -72.8, "r²SCAN-D4": -68.4, "range": "16.5 kJ/mol, 22% of their mean size", "signs": "agree"}, "entropy_at_298_K_J_mol_K": -220.3, "parting": ["W–Cl 2.34 Å, order 0.94", "Si–O 1.70 Å, order 0.91"], "forming": ["W–O 2.21 Å, order 0.32", "Si–Cl 3.32 Å, order 0.06"], "charge_on_the_first_reactants_atoms_e": -0.07, "spin_on_them": 0.98}]}], "rates": {"°C": [100, 200, 300, 400], "log10_rate_constant_cm3_per_molecule_and_s": {"ωB97M-V": [-20.7, -20.0, -19.5, -19.1], "PW6B95-D3(BJ)": [-20.4, -19.8, -19.3, -19.0], "PBE0-D3(BJ)": [-21.6, -20.7, -20.1, -19.6], "r²SCAN-D4": [-22.2, -21.2, -20.5, -20.0], "range": [1.8, 1.4, 1.2, 1.0]}, "ωB97M-V_log10_chance_per_collision": [-11.0, -10.4, -9.9, -9.6], "ωB97M-V_limited_at_300_°C_by": "a saddle", "ωB97M-V_tunnelling_factor_at_the_highest_saddle": [1.0, 1.0, 1.0, 1.0]}, "doubts": ["An open 5d shell has strong spin–orbit coupling, which is left out, and can move these energies by tens of kJ/mol."], "run_times": ["search over shapes, conformers and spins, with the learned potential OrbMol-v2, 4 runs (6 to 21 atoms): 28 to 102 s each on 4 vCPUs (AMD EPYC, Intel Xeon).", "ωB97X-D3(BJ) relaxations and vibrations, and single points in four functionals, in PySCF, 3 runs (6 to 21 atoms): 846 to 1,793 s each on 16 vCPUs (AMD EPYC).", "ωB97X-D3(BJ) relaxations and vibrations, and single points in four functionals, in PySCF (10 atoms): 2,235 s on 8 vCPUs (AMD EPYC).", "search for a reaction's path, with the learned potential OrbMol-v2, 2 runs (27 atoms): 1,272 to 1,358 s each on 16 vCPUs (AMD EPYC).", "ωB97X-D3(BJ) saddle search and vibrations, and single points in four functionals, in PySCF (27 atoms): 29,119 s on 32 vCPUs (AMD EPYC).", "ωB97X-D3(BJ) relaxation of a complex, its vibrations, and single points in four functionals, in PySCF (27 atoms): 16,066 s on 32 vCPUs (AMD EPYC).", "CCSD(T) in a triple-zeta basis, and MP2 in that and a quadruple-zeta one, in PySCF (6 atoms): 5,439 s on 16 vCPUs (AMD EPYC).", "CCSD(T) in a triple-zeta basis, and MP2 in that and a quadruple-zeta one, in PySCF, 3 runs (10 to 21 atoms): 2,468 to 5,398 s each on 32 vCPUs (AMD EPYC)."]}